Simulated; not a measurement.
{"formula": "TiO(SeO4)", "space_group": "C2/c", "property": "orbital make-up of the electronic states", "method": {"name": "r²SCAN, with Löwdin's projections of the states", "program": "our DFT code", "known_error": "In our tests on 61 crystals, our DFT code and VASP agreed within 0.05 eV on a centre and 1 point on a share nine times in ten, but another choice of orbitals often changes a share by 10 to 60% of itself, and typically moves a centre by 0.1 eV, or by 0.3 for an early metal's d and 0.7 for a metal's p."}, "notes": ["Our DFT code projects the states on free atoms' orbitals, made orthogonal by Löwdin's method, and our own script averages over energy, so counts and shares are approximate.", "A shell's centre is the mean energy of the middle 80% of its filled states, over all its element's atoms, and its marks are the means around their 10% and 90% points. Its count includes its share of the bonds, so a formally empty shell has one too.", "What a shell has below the lowest energy that is counted, as in the 2s bands of N, O and F, is left out, so its count can be short.", "Energies are from the valence-band top, and states are counted down to −12 eV. A shell may have gaps between its marks, so its centre is a mean and needn't be a level. Weight in a distant band can pull a mark far out, and the centre too.", "The shares of the highest filled and the lowest empty state are means over any states that are degenerate with them. Those within 0.3 eV can differ, since a flatter band nearby can outweigh that state.", "The rest of the states lies in shells that aren't named, such as most elements' outer s, or in no orbital, as between the atoms. Most metals' empty p shells aren't projected on, so their neighbours' counts and shares take in part of that weight.", "These states are calculated without spin–orbit coupling, which would split Se 4p.", "The remaining notes are on the crystal's structure and ground state.", "In a wide-gap oxide of Ti, V, Nb, Ta, Mo or W, the gap in r²SCAN is typically 0 to 15% below the measured edge of absorption, by our tests."], "values": {"filled_shells": {"Ti 3d": {"electrons_per_atom": 1.9, "centre_eV": -2.9, "lower_mark_eV": -6.2, "upper_mark_eV": -1.0}, "Se 4p": {"electrons_per_atom": 1.4, "centre_eV": -5.91, "lower_mark_eV": -6.6, "upper_mark_eV": -3.4}, "O 2p": {"electrons_per_atom": 4.8, "centre_eV": -2.44, "lower_mark_eV": -6.2, "upper_mark_eV": -0.6}}, "shares_within_0.3_eV_of_the_valence_band_top_percent": {"O 2p": 95, "Ti 3d": 3, "the rest": 1}, "shares_within_0.3_eV_of_the_conduction_band_bottom_percent": {"Ti 3d": 80, "O 2p": 11, "Se 4p": 2, "the rest": 7}, "shares_of_the_highest_filled_state_percent": {"O 2p": 97, "Ti 3d": 2, "the rest": 1}, "shares_of_the_lowest_empty_state_percent": {"Ti 3d": 84, "O 2p": 8, "Se 4p": 3, "the rest": 5}}, "structure": {"cell": {"a": 5.321, "b": 14.18, "c": 9.767, "beta": 90.97}, "sites": [["Ti", "4c", 0.25, 0.25, 0], ["Ti", "4e", 0, 0.5926, 0.25], ["Se", "8f", 0.2482, 0.1091, 0.5647], ["O", "8f", 0.0346, 0.1513, 0.9112], ["O", "8f", 0.0477, 0.3041, 0.4055], ["O", "8f", 0.1856, 0.3283, 0.8498], ["O", "8f", 0.2173, 0.4756, 0.3269], ["O", "8f", 0.2361, 0.4303, 0.5938]], "relaxed_in": "r²SCAN", "starting_structure": "a guess, made by putting other elements into another crystal's structure, and relaxing or resizing it with learned potentials"}, "ground_state": {"method": "r²SCAN", "program": "our DFT code", "energy_above_hull_meV_per_atom": 19, "magnetic_order": "none"}, "notes_on_the_results": {"notes": ["The remaining notes are on the crystal's structure and ground state.", "An estimate puts this formula's other structure higher. It rests on a stored DFT result in our DFT code's r²SCAN+rVV10, shifted by a fit to the scale of our DFT code's r²SCAN. Only the shift depends on a structure that a learned potential relaxed."]}, "run_times": {"this_property": ["Our DFT code, r²SCAN single point with density of states (28 atoms, 75 k-points, 726-point k-mesh for the density of states): 69 s on 16 vCPUs (AMD EPYC)."]}}